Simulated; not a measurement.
{"formula": "NaLu(CO3)2", "space_group": "C2/c", "property": "relaxed structure and formation energy", "method": {"name": "r²SCAN", "program": "dft", "known_error": "On oxides and halides in our tests, it missed measured formation enthalpies by 0.07 eV per atom and volumes by 1% on average. Its competing phases and elements may have used any of our builds. Put on one zero, their energies agreed within 0.13 meV per atom in nine of ten, but about one magnetic run in fifty ended in another state."}, "notes": ["A learned potential took the relaxation's first steps, and DFT finished it. No distortion of lower symmetry was looked for, except any that an order of spins or orbitals brings, so the crystal may be unstable against one.", "The hull is built from a list of measured and predicted phases of these elements, in the same method. Most of those were relaxed by a learned potential and then loosely by DFT, which in a few left the potential's cell as it was.", "A label such as O1 counts that element's sites, in the structure's order.", "The formation energy is relative to bcc Na, hcp Lu (ferromagnetic in r²SCAN, unlike the real metal; the moments lower that metal by about 25 meV per Lu atom), graphite and O₂ molecules.", "The gap in r²SCAN is typically 20 to 30% too narrow, by our tests."], "values": {"formation_energy_eV_per_atom": -2.255, "energy_above_hull_meV_per_atom": 0, "cohesive_energy_eV_per_atom": 6.02, "band_gap_eV": 5.33, "gap_is_direct": false, "least_direct_gap_eV": 5.42, "density_g_per_cm3": 4.37, "volume_Å3_per_atom": 12.07, "magnetic_order": "none", "dimensions_of_bonding": 3, "is_polar": false, "nearest_neighbours_Å": {"C–O": 1.28, "Lu–O": 2.18, "Na–O": 2.38}, "neighbours": {"Na": "8 O (6 at 2.38 to 2.57 and 2 at 3.01 Å)", "Lu": "6 O (2 at 2.18, 2 at 2.20 and 2 at 2.24 Å) [LuO₆ octahedron, angles 77 to 103°]", "C": "3 O at 1.28 Å", "O1": "1 C at 1.28 Å, 1 Lu at 2.20 Å and 1 Na at 2.47 Å", "O2": "1 C at 1.28 Å, 1 Lu at 2.24 Å and 2 Na at 2.38 and 3.01 Å", "O3": "1 C at 1.28 Å, 1 Lu at 2.18 Å and 1 Na at 2.57 Å"}, "shortest_distances_of_other_pairs_Å": {"Na–C": 3.06, "Na–Lu": 3.72, "Na–Na": 4.0}, "lowest_mixture_of_other_formulas": [{"formula": "Na3Lu(CO3)3", "space_group": "Ama2", "share_of_atoms": 0.533, "formation_energy_eV_per_atom": -2.133, "structure_is_by_analogy": true}, {"formula": "Lu2(CO3)3", "space_group": "I2_13", "share_of_atoms": 0.467, "formation_energy_eV_per_atom": -2.376, "structure_is_by_analogy": true}], "energy_above_that_mixture_meV_per_atom": -9}, "structure": {"cell": {"a": 8.147, "b": 9.764, "c": 6.345, "beta": 106.91}, "sites": [["Na", "4e", 0, 0.1244, 0.25], ["Lu", "4e", 0, 0.677, 0.25], ["C", "8f", 0.2305, 0.4035, 0.239], ["O", "8f", 0.1216, 0.3239, 0.1088], ["O", "8f", 0.1287, 0.1464, 0.6366], ["O", "8f", 0.203, 0.4677, 0.7447]], "relaxed_in": "r²SCAN", "before_relaxation": {"source": "a guess, made by putting other elements into another crystal's structure, and relaxing or resizing it with learned potentials", "space_group": "C2/c", "cell": {"a": 8.21, "b": 9.705, "c": 6.325, "beta": 106.75}, "sites": [["Na", "4e", 0, 0.1247, 0.25], ["Lu", "4e", 0, 0.6743, 0.25], ["C", "8f", 0.231, 0.4021, 0.2394], ["O", "8f", 0.1214, 0.323, 0.1096], ["O", "8f", 0.1289, 0.1487, 0.6387], ["O", "8f", 0.2047, 0.4684, 0.7486]]}}, "notes_on_the_results": {"notes": ["Through its 8 O, Na shares edges with 2 Na, 3 Lu and 2 C, and corners with 2 Lu and 4 C. Through its 6 O, Lu shares edges with 3 Na, and corners with 2 Na and 6 C. Through its 3 O, C shares an edge with 1 Na, and corners with 2 Na and 3 Lu.", "Learned potentials relaxed some other structures of this formula and put them higher, and DFT didn't calculate them, so one may still be lower. The nearest is in space group Pmc2_1, and is estimated to lie about 45 meV per atom higher.", "The relaxed crystal is itself among the listed phases, one built by analogy with a form of NaTlC₂O₆.", "No moments survive from a start with parallel spins.", "The band gap is indirect, from a point near k = (0.17, 0, 0.38) to a point near k = (0.61, 0, −0.58). The least direct gap lies at a point near k = (0.52, 0, −0.57). Here k is in the reciprocal axes of the conventional cell."]}, "run_times": {"relaxation_and_ground_state": ["The learned potential PET-MAD, first guess at the structure, which DFT may not use (20 atoms): 11 s on 4 vCPUs (Intel Xeon).", "r²SCAN single point (20 atoms, 40 k-points, spin-polarised): 20 s on 4 vCPUs (Intel Xeon).", "r²SCAN single point (20 atoms, 160 k-points): 10 s on 16 vCPUs (AMD EPYC).", "r²SCAN relaxation (20 atoms, 40 k-points, 7 steps): 10 s on 16 vCPUs (AMD EPYC).", "r²SCAN single point with band energies (20 atoms, 40 k-points, bands at 108 k-points): 16 s on 16 vCPUs (AMD EPYC).", "r²SCAN single point with band energies, 2 runs (20 atoms, 40 k-points): 16 s (bands at 23 k-points) and 18 s (bands at 22 k-points) on 4 vCPUs (Intel Xeon).", "Together these used 14 vCPU-minutes."]}}